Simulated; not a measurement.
{"property": "local vibrational modes of a defect", "host": "hexagonal La₂O₃", "formula": "La2O3", "defect": "an interstitial O", "symbol": "O_i", "charge": "0", "space_group_of_the_host": "P-3m1", "series": ["Local modes of an interstitial atom in hexagonal La₂O₃", "Local modes of O_i in hexagonal La₂O₃, by charge", "Local modes of O_i(0) across hosts"], "method": "Every value is calculated by DFT, and not measured, in the plane-wave PAW program VASP 6.6.1, and is in the meta-GGA r²SCAN unless it's under another method's name. The cell has 70 sites, on the lattice of r²SCAN in our DFT code, with one mean-value k-point, a cutoff of 500 eV and the PAW files La_GW and O_GW_new. Each run began with a rough one in PBEsol. The form and spin that it starts from were the lowest at this charge in HSE06, in a search of many sites, shapes and spins in our DFT code, on an earlier build, in which this charge is stable for some Fermi levels. That leaves out states whose carrier spreads into the host's bands. Such a search misses a lower form in about 4% of cases. r²SCAN relaxed that start, and moved the light atom (O#1) by ±0.02 Å along three axes. The other force constants began as the perfect supercell's in r²SCAN, with guessed springs for new bonds. Those that a local mode needs were then calculated, by further moves along it, until at least 95% of it lay along calculated moves. That analysis is by our own code. To compare methods, the screened hybrid HSE06 and the GGAs PBEsol and RPBE were each set to relax the defect in that cell, and to move it there along the highest of those modes, up to three (only the highest of a degenerate set), allowing for a small change in their shape. All keep that one lattice. Each method's own would change its values. There is no dispersion term, spin–orbit coupling, temperature or zero-point expansion of the lattice.", "lab_check": "For modes of heavier atoms, r²SCAN passed a check against 45 measured lines in semiconductors, with none in an oxide. It found no mode for one. Its harmonic values of the rest were 2.0% off on average and 9% at worst, and its changes between defects in one host were 8% off, with the right sign in 269 of the 270 that were over 3%. HSE06 was about 2% off, and PBEsol and RPBE 3 to 4% too low. Over both H and heavier atoms, 45 isotope shifts were 4.6% off. Most of the measured lines were read in abstracts, reviews and tables, and no mode in a gap of the host's bands was among them.", "known_error": "In 95 defects in oxides, nitrides and other crystals with wide gaps, a cell of about twice this size changed local modes by 0.5% on average and 2.6% at most, but for one that relaxed otherwise. A 2×2×2 k-mesh changed those of about 120 defects by 0.2% on average and 3% at most. Harder PAW files at 950 eV changed 115 defects' modes by 0.5% on average and 7% at most. Moving every atom changed three defects' by at most 0.2%. A mode near a band's edge can count as local in one cell and not in another, and one can be missed if it's weakly localised, above all in a gap, or if it lies mostly on a displaced neighbour. Under 1,000 cm⁻¹ HSE06's values, which come from its forces, are now and then rough. ", "definitions": "A local mode here lies outside the perfect crystal's phonon bands (over 1% above their top, or in a gap and 2.5% clear of them), and has at least 30% of its kinetic energy on the light atoms and their neighbours. The defect's other atoms may have modes of their own, which are given apart, and only where they were calculated and lie over 2% above the bands. The point group is that of the atoms within about 3 Å of the defect, to 0.05 Å. Modes that it makes degenerate are given as one, at their mean, since the cell's shape and its k-points can split them, and can lower the point group too. Wavenumbers are harmonic unless they're called anharmonic, and are for each element's commonest isotope. Whether a mode shows in infrared absorption or Raman scattering isn't calculated. A light atom's force constants and own wavenumbers are with every other atom held, along its three principal axes, and aren't lines of a spectrum. Its quartiles are those of the wavenumbers among which its kinetic energy along that axis is shared once all atoms move. Inside the host's bands these are rough, since they rest mostly on the perfect crystal's force constants, and are no sharp lines. A small v is a vacancy.", "structure_in_r²SCAN": {"shape": "One O lies 0.73 Å from a 6-fold site of O, with 1 O at 1.45 Å and 4 La at 2.45 to 3.13 Å.", "point_group": "Ci, but within 0.15 Å of C2h", "atoms_Å": {"O#1": "0.000 0.000 0.000", "O#2": "-1.096 -0.556 -0.778", "La#3": "1.536 -1.450 1.235", "La#4": "-0.505 2.065 1.222", "La#5": "1.425 0.880 -1.948", "La#6": "-2.521 -1.436 1.171"}, "largest_force_left_eV/Å": 0.003}, "electrons_in_r²SCAN": {"net_spin_μB": 0, "least_gap_within_one_spin_at_the_k_point_eV": 4.29, "energies_of_other_net_spins_above_it_unrelaxed_eV": {"2 μB": 4.14}}, "top_of_the_host's_phonon_bands_in_r²SCAN": "552 cm⁻¹, from the force constants of a perfect cell of 120 sites. Those lack the long-range field of the longest longitudinal optical waves, which may lie higher, or in a gap. Without that field a gap among the optical bands can also close, and a mode in it then isn't listed.", "local_modes": [{"r²SCAN_wavenumber_cm⁻¹": 939, "degeneracy": 1, "lies": "70% above the host's phonon bands", "motion": "It mainly stretches O#2–O#1.", "shares_of_its_kinetic_energy": {"O#1": 0.5, "O#2": 0.5}, "moves_for_a_longest_of_1": {"O#1": "0.75 0.37 0.55", "O#2": "-0.75 -0.37 -0.55"}, "changes_of_bonds_with_those_moves": {"O#1–O#2": 2.0, "O#1–La#3": -0.54, "O#1–La#4": -0.44, "O#1–La#5": -0.12, "O#1–La#6": 0.56}, "direction_of_O#1's_move": "56° from the c axis", "isotopes_in_r²SCAN": [{"change": "¹⁸O in place of ¹⁶O at O#1", "wavenumber_cm⁻¹": 913, "shift_cm⁻¹": -26.4}, {"change": "¹⁸O in place of ¹⁶O at O#2", "wavenumber_cm⁻¹": 913, "shift_cm⁻¹": -26.4}], "by_method_cm⁻¹": {"r²SCAN": 939, "HSE06": 1025, "PBEsol": 912, "RPBE": 894}, "methods'_range_as_%_of_their_mean": 13.8}], "light_atoms_in_r²SCAN": [{"atom": "O#1", "neighbours_Å": {"O#2": 1.454, "La#3": 2.447, "La#4": 2.452, "La#5": 2.57, "La#6": 3.129}, "principal_axes": [{"axis": "-0.73 -0.35 -0.58", "force_constant_eV/Å²": 27.8, "own_wavenumber_cm⁻¹": 687, "quartiles_cm⁻¹": [220, 530, 940]}, {"axis": "0.45 -0.89 -0.04", "force_constant_eV/Å²": 7.42, "own_wavenumber_cm⁻¹": 355, "quartiles_cm⁻¹": [350, 350, 360]}, {"axis": "-0.50 -0.29 0.81", "force_constant_eV/Å²": 4.49, "own_wavenumber_cm⁻¹": 276, "quartiles_cm⁻¹": [280, 280, 290]}]}], "bonds_by_method_Å": {"O#1–O#2": {"r²SCAN": 1.454, "HSE06": 1.43, "PBEsol": 1.452, "RPBE": 1.466}}, "host_crystal": {"primitive_cell_Å": ["3.9352 0.0000 0.0000", "-1.9676 3.4080 0.0000", "0.0000 0.0000 6.1270"], "supercell_matrices": {"70 sites": [[2, -1, 0], [-1, -3, -1], [1, 3, -1]]}}, "run_times": ["r²SCAN relaxation, force constants and local modes, in VASP, in the small cell (71 atoms): 3,795 s on 16 vCPUs (Intel Xeon).", "HSE06 relaxation and displacements, in VASP, in the small cell (71 atoms): 3,298 s on 32 vCPUs (AMD EPYC).", "PBEsol relaxation and displacements, in VASP, in the small cell (71 atoms): 1,808 s on 16 vCPUs (AMD EPYC).", "RPBE relaxation and displacements, in VASP, in the small cell (71 atoms): 629 s on 16 vCPUs (AMD EPYC).", "r²SCAN single point at another spin, in VASP, in the small cell (71 atoms): 645 s on 16 vCPUs (AMD EPYC)."]}